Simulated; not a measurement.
{"series": "Local modes of Al_Si–B_Si in 3C-SiC, by charge", "what_changes": "the charge", "about": "These values are gathered from the members' own records, and the series may have further members that aren't given here. A pair of members is compared in the methods that have both. The methods disagree on it if two put it in opposite orders, each by more than any stated margin, and it's otherwise too close to tell if one is within that margin. Signs are counted likewise. A percentage is null where the mean size is within the margin. Agreement between methods doesn't show that they're right.", "quantities": [{"quantity": "the harmonic wavenumber of the highest local vibrational mode of the defect's light atoms and their neighbours, in cm⁻¹", "methods_and_checks": ["Plane-wave PAW DFT in VASP, by finite displacements, in cells of 64 to 224 sites. Each method relaxes the defect itself, on one fixed lattice. A mode counts as local only outside the host's phonon bands, so a defect with none may still vibrate faster than one whose mode lies in a gap between them. Another method's value is for the mode that is highest in r²SCAN, though it may not be that method's own highest. It's r²SCAN's value times their ratio, which may be from a smaller cell or fewer k-points. A small v is a vacancy. For modes of heavier atoms, r²SCAN passed a check against 45 measured lines in semiconductors, with none in an oxide. It found no mode for one. Its harmonic values of the rest were 2.0% off on average and 9% at worst, and its changes between defects in one host were 8% off, with the right sign in 269 of the 270 that were over 3%. HSE06 was about 2% off, and PBEsol and RPBE 3 to 4% too low."], "members": [{"member": "-1", "note": "In r²SCAN it lies in the gap between the host's phonon bands, from 644 to 743 cm⁻¹. The light atom with the largest share is B (15%), which is nearest to C at 1.68 Å and C at 1.73 Å.", "r²SCAN": 701.0, "HSE06": 720.0, "PBEsol": 704.0, "RPBE": 708.0}, {"member": "0", "note": "In r²SCAN it lies in the gap between the host's phonon bands, from 644 to 743 cm⁻¹. It's mostly a motion of the atoms about the light ones.", "r²SCAN": 701.0, "HSE06": 709.0, "PBEsol": 698.0, "RPBE": 701.0}], "agreement": {"margin": 10.0, "all methods": {"on_each_member's_sign": {"agree": 2, "disagree": 0}, "on_each_pair's_order": {"agree": 0, "disagree": 0, "too_close_to_tell": 1}}, "HSE06 against r²SCAN": {"on_each_member's_sign": {"agree": 2, "disagree": 0}, "on_each_pair's_order": {"agree": 0, "disagree": 0, "too_close_to_tell": 1}, "mean_difference": 13.5, "mean_absolute_difference_as_percent_of_the_mean_size": 1.9, "mean_absolute_difference_in_changes_between_members_as_percent_of_their_mean_size": null}, "PBEsol against r²SCAN": {"on_each_member's_sign": {"agree": 2, "disagree": 0}, "on_each_pair's_order": {"agree": 0, "disagree": 0, "too_close_to_tell": 1}, "mean_difference": 0.0, "mean_absolute_difference_as_percent_of_the_mean_size": 0.4, "mean_absolute_difference_in_changes_between_members_as_percent_of_their_mean_size": null}, "RPBE against r²SCAN": {"on_each_member's_sign": {"agree": 2, "disagree": 0}, "on_each_pair's_order": {"agree": 0, "disagree": 0, "too_close_to_tell": 1}, "mean_difference": 3.5, "mean_absolute_difference_as_percent_of_the_mean_size": 0.5, "mean_absolute_difference_in_changes_between_members_as_percent_of_their_mean_size": null}}}]}